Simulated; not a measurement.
{"formula": "La2Ni3P4", "space_group": "P-4m2", "property": "Bader charges", "method": {"name": "r²SCAN, with Bader's analysis of the density", "program": "our DFT code", "known_error": "In our tests on over 100 crystals, our DFT code's and VASP's mean charges of an element differed by 0.01 e in the median, and by about 0.3 e at most, in perchlorates, where our DFT code's match a calculation with all the electrons."}, "notes": ["Sites are numbered by element in the order of the structure's list, and are given only where an element's atoms differ by 0.05 e or more.", "A Bader charge is not an oxidation state: in a salt it's usually smaller, and in an alloy it also counts how the atoms share the space.", "Our own script averages the atoms' charges, and gives any maximum of the density on a bond between two like atoms of a non-metal or metalloid to those atoms.", "Electrons between the atoms, as in an electride, count as an atom's unless the density has a maximum there."], "values": {"mean_charges_e": {"La": 1.57, "Ni": -0.02, "P": -0.77}, "charges_of_unlike_sites_e": {"Ni1": 0.01, "Ni2": 0.03, "Ni3": -0.09, "P1": -0.86, "P2": -0.69}, "mean_basin_volumes_Å3": {"La": 19.4, "Ni": 12.2, "P": 18.7}}, "structure": {"cell": {"a": 4.032, "c": 9.22}, "sites": [["La", "2g", 0, 0.5, 0.2659], ["Ni", "1a", 0, 0, 0], ["Ni", "1b", 0.5, 0.5, 0], ["Ni", "1c", 0.5, 0.5, 0.5], ["P", "2g", 0, 0.5, 0.6229], ["P", "2g", 0, 0.5, 0.8794]], "relaxed_in": "r²SCAN", "starting_structure": "a guess, made by putting other elements into another crystal's structure, and relaxing or resizing it with learned potentials"}, "ground_state": {"method": "r²SCAN", "program": "our DFT code", "energy_above_hull_meV_per_atom": 20, "magnetic_order": "none"}, "run_times": {"this_property": ["Our DFT code, r²SCAN single point with Bader charges (9 atoms, 576 k-points): 47 s on 4 vCPUs (AMD EPYC)."]}}